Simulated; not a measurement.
{"series": "The ideal strength of fcc Cu in tension along [1 1 0], with a guest on 1 of 16 Cu sites", "what_changes": "the guest", "about": "These values are gathered from the members' own records, and the series may have further members that aren't given here. A pair of members is compared in the methods that have both. The methods disagree on it if two put it in opposite orders, each by more than any stated margin, and it's otherwise too close to tell if one is within that margin. Signs are counted likewise. A percentage is null where the mean size is within the margin. Agreement between methods doesn't show that they're right.", "quantities": [{"quantity": "the peak stress, in GPa", "methods_and_checks": ["The ideal strength is the first peak of the true stress against the engineering strain, along a path that keeps the cell's periodicity and the symmetry that the load leaves. It is an upper bound for a crystal with no defects, and real ones usually fail far below it. But where a guest's first peak comes at under 65% of the strain of the pure host's, its path is followed on, and a clearly higher peak is given in its place, unless the cell keeps a strain of over 5% along the load, or a change in energy of over 0.2 eV, once it's unloaded from there. Each functional followed its own path in VASP 6.6.1 (a patched build). Earlier instabilities were tested only in the pure host. Values of this sort haven't been checked against measurements."], "members": [{"member": "Li", "r2SCAN": 5.05, "PBEsol": 5.27, "RPBE": 4.15}, {"member": "Be", "r2SCAN": 4.72, "PBEsol": 4.91, "RPBE": 3.84}, {"member": "Mg", "r2SCAN": 4.56, "PBEsol": 4.84, "RPBE": 3.82}, {"member": "Al", "r2SCAN": 4.97, "PBEsol": 5.23, "RPBE": 4.27}, {"member": "Si", "r2SCAN": 5.05, "PBEsol": 5.24, "RPBE": 4.19}, {"member": "P", "r2SCAN": 4.56, "PBEsol": 4.72, "RPBE": 3.65}, {"member": "S", "r2SCAN": 4.3, "PBEsol": 4.48, "RPBE": 3.58}, {"member": "Ca", "r2SCAN": 3.12, "PBEsol": 3.41, "RPBE": 2.5}, {"member": "Sc", "r2SCAN": 4.01, "PBEsol": 4.29, "RPBE": 3.36}, {"member": "Ti", "r2SCAN": 4.46, "PBEsol": 4.78, "RPBE": 3.83}, {"member": "Cr", "r2SCAN": 5.07, "RPBE": 4.29}, {"member": "Mn", "r2SCAN": 4.97, "PBEsol": 5.39, "RPBE": 4.19}, {"member": "Ni", "r2SCAN": 5.8, "PBEsol": 6.03, "RPBE": 4.75}, {"member": "Zn", "r2SCAN": 5.16, "PBEsol": 5.39, "RPBE": 4.25}, {"member": "Ga", "r2SCAN": 4.96, "PBEsol": 5.17}, {"member": "Ge", "r2SCAN": 4.87, "PBEsol": 5.04, "RPBE": 4.09}, {"member": "As", "r2SCAN": 4.79, "PBEsol": 4.89}, {"member": "Se", "r2SCAN": 4.3, "PBEsol": 4.54, "RPBE": 3.62}, {"member": "Y", "r2SCAN": 2.87, "PBEsol": 3.14, "RPBE": 2.45}, {"member": "Zr", "r2SCAN": 3.44, "PBEsol": 3.77, "RPBE": 3.02}, {"member": "Nb", "PBEsol": 4.42, "RPBE": 3.67}, {"member": "Mo", "note": "At the highest stress, r²SCAN has a state with moments of up to 0.57 μB that is 0.9 meV an atom lower. On the same structure its stress is about 4.61 GPa, against 4.7 without spin.", "r2SCAN": 4.7, "PBEsol": 4.86, "RPBE": 3.98}, {"member": "Ru", "note": "At the highest stress, r²SCAN has a state with moments of up to 0.73 μB that is 1.4 meV an atom lower. On the same structure its stress is about 5.39 GPa, against 5.2 without spin.", "r2SCAN": 5.2, "PBEsol": 5.57, "RPBE": 4.45}, {"member": "Rh", "r2SCAN": 5.73, "PBEsol": 5.96, "RPBE": 4.71}, {"member": "Pd", "r2SCAN": 5.32, "PBEsol": 5.57, "RPBE": 4.38}, {"member": "Ag", "r2SCAN": 4.79, "PBEsol": 5.05, "RPBE": 3.95}, {"member": "Cd", "r2SCAN": 4.33, "PBEsol": 4.63, "RPBE": 3.63}, {"member": "In", "r2SCAN": 4.11, "PBEsol": 4.39, "RPBE": 3.51}, {"member": "Sb", "r2SCAN": 4.02, "PBEsol": 4.18, "RPBE": 3.44}, {"member": "Te", "r2SCAN": 3.65, "PBEsol": 3.91, "RPBE": 3.14}, {"member": "La", "note": "The peak in r²SCAN and RPBE is under 1.5 GPa. The k-mesh can move a metal's stress by a few tenths of a GPa, so it is rough, and may be a ripple that hides a later peak.", "r2SCAN": 1.49, "PBEsol": 1.81, "RPBE": 1.41}, {"member": "Hf", "r2SCAN": 3.79, "PBEsol": 4.04, "RPBE": 3.22}, {"member": "Ta", "r2SCAN": 4.11, "PBEsol": 4.42, "RPBE": 3.61}, {"member": "W", "r2SCAN": 4.7, "PBEsol": 4.98, "RPBE": 4.04}, {"member": "Os", "note": "At the highest stress, r²SCAN has a state with moments of up to 0.41 μB that is 0.3 meV an atom lower. On the same structure its stress is about 5.19 GPa, against 5.11 without spin.", "r2SCAN": 5.11, "PBEsol": 5.44, "RPBE": 4.43}, {"member": "Ir", "r2SCAN": 5.7, "PBEsol": 5.89, "RPBE": 4.81}, {"member": "Pt", "r2SCAN": 5.51, "PBEsol": 5.75, "RPBE": 4.55}, {"member": "Au", "r2SCAN": 4.82, "PBEsol": 5.08, "RPBE": 4.0}, {"member": "Pb", "r2SCAN": 3.76, "PBEsol": 3.84, "RPBE": 3.11}, {"member": "Bi", "r2SCAN": 3.54, "PBEsol": 3.64, "RPBE": 2.93}]}, {"quantity": "the peak stress's change from the pure host's, in per cent", "methods_and_checks": ["The ideal strength is the first peak of the true stress against the engineering strain, along a path that keeps the cell's periodicity and the symmetry that the load leaves. It is an upper bound for a crystal with no defects, and real ones usually fail far below it. But where a guest's first peak comes at under 65% of the strain of the pure host's, its path is followed on, and a clearly higher peak is given in its place, unless the cell keeps a strain of over 5% along the load, or a change in energy of over 0.2 eV, once it's unloaded from there. Each functional followed its own path in VASP 6.6.1 (a patched build). Earlier instabilities were tested only in the pure host. Values of this sort haven't been checked against measurements."], "members": [{"member": "Li"}, {"member": "Be", "r2SCAN": -13.2, "PBEsol": -13.5, "RPBE": -13.4}, {"member": "Mg", "r2SCAN": -16.1, "PBEsol": -14.7, "RPBE": -13.9}, {"member": "Al", "r2SCAN": -8.6, "PBEsol": -7.8, "RPBE": -3.6}, {"member": "Si", "r2SCAN": -7.0}, {"member": "P", "r2SCAN": -16.1, "PBEsol": -16.9, "RPBE": -17.5}, {"member": "S", "r2SCAN": -20.8, "PBEsol": -21.0, "RPBE": -19.2}, {"member": "Ca", "r2SCAN": -42.7, "PBEsol": -39.9, "RPBE": -43.6}, {"member": "Sc", "r2SCAN": -26.1, "PBEsol": -24.4, "RPBE": -24.1}, {"member": "Ti", "r2SCAN": -17.9, "PBEsol": -15.8, "RPBE": -13.6}, {"member": "Cr"}, {"member": "Mn", "PBEsol": -5.0}, {"member": "Ni"}, {"member": "Zn", "r2SCAN": -5.0}, {"member": "Ga"}, {"member": "Ge", "r2SCAN": -10.4, "PBEsol": -11.2}, {"member": "As", "r2SCAN": -11.9, "PBEsol": -13.8, "RPBE": -11.9}, {"member": "Se", "r2SCAN": -20.9, "PBEsol": -19.9, "RPBE": -18.2}, {"member": "Y", "r2SCAN": -47.2, "PBEsol": -44.7, "RPBE": -44.8}, {"member": "Zr", "r2SCAN": -36.7, "PBEsol": -33.5, "RPBE": -31.8}, {"member": "Nb", "r2SCAN": -24.4, "PBEsol": -22.1, "RPBE": -17.2}, {"member": "Mo", "note": "At the highest stress, r²SCAN has a state with moments of up to 0.57 μB that is 0.9 meV an atom lower. On the same structure its stress is about 4.61 GPa, against 4.7 without spin.", "r2SCAN": -13.5, "PBEsol": -14.4, "RPBE": -10.2}, {"member": "Ru", "note": "At the highest stress, r²SCAN has a state with moments of up to 0.73 μB that is 1.4 meV an atom lower. On the same structure its stress is about 5.39 GPa, against 5.2 without spin.", "RPBE": 0.4}, {"member": "Rh"}, {"member": "Pd", "r2SCAN": -2.0}, {"member": "Ag", "r2SCAN": -11.9, "PBEsol": -11.0, "RPBE": -10.9}, {"member": "Cd", "r2SCAN": -20.4, "PBEsol": -18.5, "RPBE": -18.2}, {"member": "In", "r2SCAN": -24.3, "PBEsol": -22.6, "RPBE": -20.9}, {"member": "Sb", "r2SCAN": -26.1, "PBEsol": -26.3, "RPBE": -22.4}, {"member": "Te", "r2SCAN": -32.8, "PBEsol": -31.1, "RPBE": -29.1}, {"member": "La", "note": "The peak in r²SCAN and RPBE is under 1.5 GPa. The k-mesh can move a metal's stress by a few tenths of a GPa, so it is rough, and may be a ripple that hides a later peak.", "r2SCAN": -72.6, "PBEsol": -68.2, "RPBE": -68.3}, {"member": "Hf", "r2SCAN": -30.2, "PBEsol": -28.7, "RPBE": -27.3}, {"member": "Ta", "r2SCAN": -24.4, "PBEsol": -22.1, "RPBE": -18.4}, {"member": "W", "r2SCAN": -13.5, "PBEsol": -12.1}, {"member": "Os", "note": "At the highest stress, r²SCAN has a state with moments of up to 0.41 μB that is 0.3 meV an atom lower. On the same structure its stress is about 5.19 GPa, against 5.11 without spin.", "PBEsol": -4.0, "RPBE": -0.1}, {"member": "Ir"}, {"member": "Pt"}, {"member": "Au", "r2SCAN": -11.3, "PBEsol": -10.5}, {"member": "Pb", "r2SCAN": -30.8, "PBEsol": -32.3, "RPBE": -29.9}, {"member": "Bi", "r2SCAN": -34.9, "PBEsol": -35.9, "RPBE": -33.9}]}]}